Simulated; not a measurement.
{"material": "Pm-3m HoHg(110) on I-42d CuAlS₂(110)", "family": "metals on semiconductors and insulators", "design": {"substrate": "CuAlS2", "film": "HoHg", "fit": 1}, "method": "One abrupt interface between two stoichiometric slabs in vacuum, at 0 K, with the film strained to the substrate. Indices are on the axes of each space group's standard setting. Each crystal was relaxed beforehand in r²SCAN+rVV10 in VASP. The learned potential PET-MAD ranked its faces and endings, and with D3 chose the arrangement, and but for magnetic metals and some other magnets set the film's thinning and inner displacements and each slab's far face, which DFT holds as they are. r²SCAN+rVV10 in our DFT code (PAW, 480 eV, dipole correction) relaxed up to 6 Å on each side of the interface, and the same atoms of each slab alone, for up to three pairs of endings. The values are those of the pair with the highest work of separation less the cost of its two cuts, which is the potential's less what the bare slabs gain in DFT. Band edges are those of the unstrained bulk crystals in HSE06, plus any spin–orbit shift from r²SCAN in VASP, lined up by the atoms' potentials in each slab's middle, and followed to the interface along any field there.", "check_against_measurements": {"summary": "The barriers were compared with published measurements on 249 pairs, whatever face was measured and with a pair's two barriers related by its measured gap, and were 0.45 eV off for electrons and 0.53 for holes (root mean square), with the largest misses on wide gaps. Their differences between two substrates under one metal beat predicting none, though for electrons only narrowly without the gaps of over 5 eV, but those between two metals on one substrate didn't: they were 0.44 eV off against 0.38, though 70% of those measured at 0.2 eV or more had the right sign. The works were compared with those of 62 pairs, mostly from liquid drops on ceramics or glass and then raised by 28% (the median by which the solid metals' calculated surface energies exceed their liquids' measured surface tensions), and were 0.76 J/m² too high on average, most of all on nitrides, SiC and diamond, and their differences were worse than predicting none (1.04 against 0.54 J/m²). The dipole is unchecked. Where two metals' barriers were calculated to differ by 0.65 eV or more, the measured difference was typically a third of that, so a ranking of metals is the calculation's, and may not hold in real contacts. The 25 electron barriers that were calculated at 0.6 eV or less, with 1.5 eV or more for holes, were 0.5 eV too low on average. About a fifth of the library was added after this comparison: most of its magnets, ordered alloys and semimetals, every crystal of over 24 atoms, and those with Pr, Nd or a noble gas. Eleven electron barriers with those metals, seven of them Cr's, were then 0.77 eV off, or 0.43 without Cr on BN, which was 2.2 eV too low. Three more were stopped unfinished.", "properties": {"electron barrier": {"bar": "missed, with an error in a change of substrate of 0.63 eV, against a bar of 0.40 and 1.31 for predicting no change", "least_change_taken_as_resolved": "0.65 eV"}, "hole barrier": {"bar": "missed, with an error in a change of substrate of 0.80 eV, against a bar of 0.40 and 1.71 for predicting no change", "least_change_taken_as_resolved": "0.8 eV"}}, "failed": {"a barrier's change between two metals on one substrate": "an error of 0.44 eV, against a bar of 0.40 and 0.38 for predicting no change", "work of separation": "an error in a change of 1.04 J/m², against a bar of 0.45 and 0.54 for predicting no change"}}, "known_limit": "Against measurements of liquid metals on crystals with a gap, this method's works of separation did worse than predicting no change. They are those of ideal, clean faces, and can be many times the measured ones, above all on diamond, SiC and nitrides. Where our DFT code holds a lanthanide's 4f shell in the core, it uses pslibrary's PAW files with an added f projector. That projector was set by agreement with VASP, so a repeat in VASP isn't wholly independent. Our DFT code often warns that a k-mesh, which is shifted off Γ, lacks the crystal's symmetry. For 107 bulk crystals with that warning, the HSE06 gaps were within 0.1 eV of VASP's. Its effect on the slabs is untested.", "warnings": ["The 4f electrons of Ho are held in the core, as for a trivalent atom, by pslibrary's PAW files with an added f projector that was set by agreement with VASP.", "Nothing tests how far the two crystals would react in time, or whether this interface could be grown. Other faces, endings or oxygen contents can give very different values."], "substrate": {"formula": "CuAlS2", "space_group": "I-42d", "lattice_lengths_A": [5.277, 5.277, 10.446], "face": "(110)", "cells_in_the_ending": 1, "outer_planes_before_relaxing": "CuAlS₂, CuAlS₂ at 1.9 Å", "on_the_relaxed_bare_face": "each element's outermost atom lies at a depth of 0.0 Å for S, 0.9 Å for Cu and 0.9 Å for Al", "hse06_gap_eV": 3.14, "r2scan_rvv10_gap_without_spin_orbit_coupling_eV": 2.24, "spin_orbit_coupling_included": true, "bare_ionisation_energy_eV": 6.41, "bare_electron_affinity_eV": 3.28}, "film": {"formula": "HoHg", "space_group": "Pm-3m", "lattice_lengths_A": [3.66, 3.66, 3.66], "face": "(110)", "cells_in_the_ending": 1, "outer_planes_before_relaxing": "HoHg, HoHg at 2.6 Å", "on_the_relaxed_bare_face": "each element's outermost atom lies at a depth of 0.0 Å for Ho and 0.1 Å for Hg", "note": "The lattice lengths are the unstrained crystal's, and the bare levels the strained film's.", "bare_work_function_eV": 3.79}, "fit": "2 cells of HoHg(110) on 1 of CuAlS₂(110), with [1-1-1] along [1-11], in 39.0 Å² and 60 atoms; the film is strained by +1.9% and +0.9% in the plane and −1.2% along its normal", "values": {"electron_barrier_eV": 1.23, "hole_barrier_eV": 1.91, "work_of_separation_J_per_m2": 1.77, "shortest_distance_across_A": 2.72, "interface_dipole_eV": -0.72}, "standard_errors": {}, "definitions": {"electron_barrier_eV": "The substrate's conduction edge less the Fermi level.", "hole_barrier_eV": "The Fermi level less the substrate's valence edge.", "work_of_separation_J_per_m2": "The energy to part the interface into two relaxed slabs, with the film still strained.", "shortest_distance_across_A": "The shortest distance between an atom of the substrate and one of the film.", "interface_dipole_eV": "How far joining raises the film's levels against the substrate's, from where a common vacuum level puts them."}, "search": ["the learned potential PET-MAD, with D3's dispersion, relaxed 32 placings, and has a work of separation of 1.78 J/m² for this one", "CuAlS₂ ends, before relaxing and in one cell of its face, in CuAlS₂, CuAlS₂ at 1.9 Å", "HoHg ends, before relaxing and in one cell of its face, in HoHg, HoHg at 2.6 Å", "the potential has no spin, and was given Y in place of Ho"], "other_endings": [], "bonding": "shortest distance across 2.72 Å (Hg–Cu, the film's atom first); contacts within 1.17 times their covalent radii and 0.7 Å of both atoms' shortest: Hg–Cu 5.1 per nm² at 2.72–2.83 Å, Ho–S 10.3 per nm² at 2.74–2.86 Å, Hg–Al 5.1 per nm² at 2.81–2.92 Å, Ho–Cu 5.1 per nm² at 2.89–3.11 Å, Ho–Al 5.1 per nm² at 3.10–3.30 Å", "structure": {"cell_A": [[6.419, 0.0, 0.0], [-2.081, 6.073, 0.0], [0.0, 0.0, 43.2]], "symbols": "S Cu Al S S Cu Al S S Cu Al S S Cu Al S S Cu Al S S Cu Al S S Cu Al S S Cu Al S S Cu Al S S Cu Al S Ho Hg Ho Hg Ho Hg Ho Hg Ho Hg Ho Hg Ho Hg Ho Hg Ho Hg Ho Hg", "substrate_atoms": 40, "positions_from_the_learned_potential_A": [[-1.0, 5.33, 6.8], [2.86, 0.17, 7.71], [5.09, 3.42, 7.72], [3.22, 2.35, 7.17], [0.04, 2.18, 8.98], [-1.89, 5.83, 8.82], [2.13, 3.02, 9.0], [2.25, 5.28, 9.07], [3.21, 2.27, 10.86], [5.38, 3.02, 10.82], [3.23, 0.01, 10.86], [-0.98, 5.32, 10.89], [2.21, 5.33, 12.71], [2.17, 3.04, 12.74], [6.42, 0.0, 12.74], [0.01, 2.26, 12.76], [-1.03, 5.29, 14.58], [3.21, 0.0, 14.6], [5.38, 3.04, 14.6], [3.25, 2.3, 14.63], [0.04, 2.3, 16.44], [6.42, 0.0, 16.47], [2.17, 3.04, 16.47], [2.18, 5.29, 16.49], [3.22, 2.26, 18.31], [5.38, 3.04, 18.33], [3.21, 0.0, 18.33], [-1.0, 5.33, 18.36], [2.21, 5.33, 20.18], [2.17, 3.04, 20.16], [-0.0, 0.0, 20.2], [0.02, 2.26, 20.2], [-1.03, 5.3, 22.08], [1.14, 6.06, 22.07], [5.36, 3.03, 22.01], [3.25, 2.27, 22.02], [0.06, 2.31, 23.84], [-1.84, 5.77, 24.21], [2.5, 2.89, 24.07], [2.14, 5.25, 23.92], [0.47, 4.23, 36.38], [1.51, 1.2, 36.4], [2.6, 2.72, 33.79], [-0.61, 2.71, 33.81], [0.47, 4.23, 31.19], [1.51, 1.2, 31.19], [2.62, 2.7, 28.67], [-0.55, 2.67, 28.49], [0.37, 4.31, 25.82], [1.62, 1.15, 26.23], [4.72, 1.2, 36.38], [3.68, 4.23, 36.4], [-1.65, 5.75, 33.79], [1.56, 5.75, 33.81], [4.72, 1.2, 31.19], [3.68, 4.23, 31.19], [-1.64, 5.75, 28.64], [1.62, 5.71, 28.46], [4.74, 1.16, 25.79], [3.79, 4.12, 26.28]], "relaxed_positions_A": [[-1.0, 5.33, 6.8], [2.86, 0.17, 7.71], [5.09, 3.42, 7.72], [3.22, 2.35, 7.17], [0.04, 2.18, 8.98], [-1.89, 5.83, 8.82], [2.13, 3.02, 9.0], [2.25, 5.28, 9.07], [3.21, 2.27, 10.86], [5.38, 3.02, 10.82], [3.23, 0.01, 10.86], [-0.98, 5.32, 10.89], [2.21, 5.33, 12.71], [2.17, 3.04, 12.74], [6.42, 0.0, 12.74], [0.01, 2.26, 12.76], [-1.03, 5.29, 14.58], [3.21, 0.0, 14.6], [5.38, 3.04, 14.6], [3.25, 2.3, 14.63], [0.04, 2.3, 16.44], [6.42, 0.0, 16.47], [2.17, 3.04, 16.47], [2.18, 5.29, 16.49], [3.22, 2.26, 18.31], [5.38, 3.04, 18.33], [3.21, 0.0, 18.33], [-1.0, 5.33, 18.36], [2.21, 5.33, 20.17], [2.17, 3.04, 20.19], [-0.0, 0.01, 20.21], [0.01, 2.27, 20.21], [-1.04, 5.31, 22.08], [1.14, 6.05, 22.06], [5.37, 3.05, 22.04], [3.25, 2.27, 22.04], [0.06, 2.32, 23.87], [-1.85, 5.74, 24.23], [2.53, 2.89, 24.11], [2.1, 5.25, 23.95], [0.47, 4.22, 36.26], [1.51, 1.19, 36.29], [2.6, 2.7, 33.67], [-0.61, 2.7, 33.7], [0.47, 4.22, 31.07], [1.51, 1.18, 31.07], [2.64, 2.67, 28.62], [-0.54, 2.65, 28.47], [0.38, 4.3, 25.85], [1.62, 1.11, 26.24], [4.72, 1.18, 36.26], [3.68, 4.22, 36.29], [-1.65, 5.74, 33.67], [1.56, 5.74, 33.7], [4.72, 1.18, 31.07], [3.68, 4.22, 31.07], [-1.62, 5.72, 28.6], [1.62, 5.69, 28.46], [4.75, 1.15, 25.82], [3.83, 4.1, 26.27]], "largest_force_eV_per_A": 0.01}, "run_times": ["structure search with the learned potential PET-MAD and D3 (60 atoms): 133 s on 16 vCPUs (AMD EPYC).", "r²SCAN+rVV10 potentials and edges of a bulk crystal in our DFT code (8 atoms): 6 s on 16 vCPUs (AMD EPYC).", "HSE06 band edges of a bulk crystal in our DFT code (8 atoms): 15 s on 16 vCPUs (AMD EPYC).", "r²SCAN+rVV10 relaxation of a slab in our DFT code, 3 runs (20 to 60 atoms): 43 to 189 s each on 16 vCPUs (AMD EPYC, Intel Xeon).", "r²SCAN+rVV10 single point of a slab in our DFT code, 3 runs (20 to 60 atoms): 35 to 115 s each on 16 vCPUs (AMD EPYC)."]}